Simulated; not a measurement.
{"series": "Bi clusters on Si(111), with one H on each top Si atom", "what_changes": "the number of atoms", "about": "These values are gathered from the members' own records, and the series may have further members that aren't given here. A pair of members is compared in the methods that have both. The methods disagree on it if two put it in opposite orders, each by more than any stated margin, and it's otherwise too close to tell if one is within that margin. Signs are counted likewise. A percentage is null where the mean size is within the margin. Agreement between methods doesn't show that they're right.", "quantities": [{"quantity": "heaped less flat, for the whole cluster (positive if flat is lower), in eV", "methods_and_checks": ["Slab DFT in our DFT code, on the lowest flat and heaped clusters that a search with learned potentials and DFT found. Each semilocal method relaxed those, and any hybrid's or VASP's values are single points. A positive binding is a gain. One that breaks or much stretches a bond of the slab counts as reacted, and is used only where no other was found, or where most clusters react. A cluster is heaped if an atom sits on top of others, or stands over 1.2 Å above one and clearly further from the slab, so an upright one counts. Any other is called flat, and can be tilted, puckered or even three-dimensional. Either may be a saddle. This method missed our own marks against measurements. In r²SCAN+rVV10, dimers' binding on metals had a median error of 47% (0.09 eV; always guessing the measured median gives 34%), too strong in 6 of 14, with the right sign in 10 of 11 changes over 0.1 eV. Lone atoms' binding, nearly all on metals, had a median error of 26% (0.53 eV; always guessing the measured median gives 15%), too strong in 21 of 26, with the right sign in 48 of 62 changes over 0.1 eV. Whether the flat cluster of six is the lower gave the observed wetting in 50 of 59 pairs, and wrongly said 'wets' in 9 and 'does not wet' in 0, while guessing that metals alone are wetted gets 50. No nitride, silica or passivated face was among these. The search can miss a form's lowest cluster, and the slab, its mesh or a sheet's cell can be too small. A search of twice the effort from another seed, on 25 random pairs whose surface mostly stays intact, ended over 0.1 eV lower for 8 of 129 structures and as much higher for 1 (by at most 1.2 eV, or 11% of that one's binding against free atoms). It found 6 forms that the first hadn't, and missed 3. With a denser mesh (and a metal one layer thicker) or a wider sheet, the binding per atom of 12 clusters of four against free atoms moved by at most 0.09 eV (2%). Heaped less flat moved by at most 0.11 eV (10% of its mean size), but for one case whose new search missed the lowest heap, by 2.0 eV."], "members": [{"member": "2 atoms", "note": "Its own record lists doubts.", "r²SCAN+rVV10": 0.05, "PBEsol": 0.03, "rev-vdW-DF2": 0.05, "HSE06+D3(BJ)": 0.1}, {"member": "3 atoms", "note": "Its own record lists doubts.", "r²SCAN+rVV10": 0.03, "PBEsol": 0.04, "rev-vdW-DF2": 0.04}, {"member": "4 atoms", "note": "Its flat form's atoms differ in height by 0.9 Å, so that form isn't a level layer. Its own record lists doubts.", "r²SCAN+rVV10": -1.48, "PBEsol": -1.8, "rev-vdW-DF2": -1.62, "HSE06+D3(BJ)": -1.5}, {"member": "5 atoms", "note": "Its own record lists doubts.", "r²SCAN+rVV10": -1.06, "PBEsol": -1.14, "rev-vdW-DF2": -0.94}], "agreement": {"margin": 0.05, "all methods": {"on_each_member's_sign": {"agree": 2, "disagree": 0, "too_close_to_tell": 2}, "on_each_pair's_order": {"agree": 5, "disagree": 0, "too_close_to_tell": 1}}, "PBEsol against r²SCAN+rVV10": {"on_each_member's_sign": {"agree": 2, "disagree": 0, "too_close_to_tell": 2}, "on_each_pair's_order": {"agree": 5, "disagree": 0, "too_close_to_tell": 1}, "mean_difference": -0.102, "mean_absolute_difference_as_percent_of_the_mean_size": 16.4, "mean_absolute_difference_in_changes_between_members_as_percent_of_their_mean_size": 18.5}, "rev-vdW-DF2 against r²SCAN+rVV10": {"on_each_member's_sign": {"agree": 2, "disagree": 0, "too_close_to_tell": 2}, "on_each_pair's_order": {"agree": 5, "disagree": 0, "too_close_to_tell": 1}, "mean_difference": -0.0025, "mean_absolute_difference_as_percent_of_the_mean_size": 10.3, "mean_absolute_difference_in_changes_between_members_as_percent_of_their_mean_size": 13.9}, "HSE06+D3(BJ) against r²SCAN+rVV10": {"on_each_member's_sign": {"agree": 1, "disagree": 0, "too_close_to_tell": 1}, "on_each_pair's_order": {"agree": 1, "disagree": 0}, "mean_difference": 0.015, "mean_absolute_difference_as_percent_of_the_mean_size": 4.6, "mean_absolute_difference_in_changes_between_members_as_percent_of_their_mean_size": 4.6}}}, {"quantity": "binding of the last atom, against a lone adatom, in eV", "methods_and_checks": ["Slab DFT in our DFT code, on the lowest flat and heaped clusters that a search with learned potentials and DFT found. Each semilocal method relaxed those, and any hybrid's or VASP's values are single points. A positive binding is a gain. One that breaks or much stretches a bond of the slab counts as reacted, and is used only where no other was found, or where most clusters react. A cluster is heaped if an atom sits on top of others, or stands over 1.2 Å above one and clearly further from the slab, so an upright one counts. Any other is called flat, and can be tilted, puckered or even three-dimensional. Either may be a saddle. This method missed our own marks against measurements. In r²SCAN+rVV10, dimers' binding on metals had a median error of 47% (0.09 eV; always guessing the measured median gives 34%), too strong in 6 of 14, with the right sign in 10 of 11 changes over 0.1 eV. Lone atoms' binding, nearly all on metals, had a median error of 26% (0.53 eV; always guessing the measured median gives 15%), too strong in 21 of 26, with the right sign in 48 of 62 changes over 0.1 eV. Whether the flat cluster of six is the lower gave the observed wetting in 50 of 59 pairs, and wrongly said 'wets' in 9 and 'does not wet' in 0, while guessing that metals alone are wetted gets 50. No nitride, silica or passivated face was among these. The search can miss a form's lowest cluster, and the slab, its mesh or a sheet's cell can be too small. A search of twice the effort from another seed, on 25 random pairs whose surface mostly stays intact, ended over 0.1 eV lower for 8 of 129 structures and as much higher for 1 (by at most 1.2 eV, or 11% of that one's binding against free atoms). It found 6 forms that the first hadn't, and missed 3. With a denser mesh (and a metal one layer thicker) or a wider sheet, the binding per atom of 12 clusters of four against free atoms moved by at most 0.09 eV (2%). Heaped less flat moved by at most 0.11 eV (10% of its mean size), but for one case whose new search missed the lowest heap, by 2.0 eV."], "members": [{"member": "2 atoms", "note": "Its own record lists doubts.", "r²SCAN+rVV10": 2.13, "PBEsol": 2.91, "rev-vdW-DF2": 2.8, "HSE06+D3(BJ)": 2.17}, {"member": "3 atoms", "note": "Its own record lists doubts.", "r²SCAN+rVV10": 2.15, "PBEsol": 2.45, "rev-vdW-DF2": 2.23}, {"member": "4 atoms", "note": "Its flat form's atoms differ in height by 0.9 Å, so that form isn't a level layer. Its own record lists doubts.", "r²SCAN+rVV10": 3.27, "PBEsol": 3.83, "rev-vdW-DF2": 3.54}, {"member": "5 atoms", "note": "Its own record lists doubts.", "r²SCAN+rVV10": 1.32, "PBEsol": 1.63, "rev-vdW-DF2": 1.51}, {"member": "6 atoms", "note": "Its own record lists doubts.", "r²SCAN+rVV10": 2.31, "PBEsol": 2.94, "rev-vdW-DF2": 2.6}], "agreement": {"margin": 0.05, "all methods": {"on_each_member's_sign": {"agree": 5, "disagree": 0}, "on_each_pair's_order": {"agree": 8, "disagree": 1, "too_close_to_tell": 1}}, "PBEsol against r²SCAN+rVV10": {"on_each_member's_sign": {"agree": 5, "disagree": 0}, "on_each_pair's_order": {"agree": 8, "disagree": 0, "too_close_to_tell": 2}, "mean_difference": 0.516, "mean_absolute_difference_as_percent_of_the_mean_size": 23.1, "mean_absolute_difference_in_changes_between_members_as_percent_of_their_mean_size": 31.4}, "rev-vdW-DF2 against r²SCAN+rVV10": {"on_each_member's_sign": {"agree": 5, "disagree": 0}, "on_each_pair's_order": {"agree": 8, "disagree": 1, "too_close_to_tell": 1}, "mean_difference": 0.3, "mean_absolute_difference_as_percent_of_the_mean_size": 13.4, "mean_absolute_difference_in_changes_between_members_as_percent_of_their_mean_size": 31.4}}}]}